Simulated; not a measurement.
{"material": "R-3m RbErO₂(0001) on P3₁21 GeO₂(10-10)", "family": "junctions of semiconductors and insulators", "design": {"substrate": "GeO2 P3_121", "film": "RbErO2", "fit": 1}, "method": "One abrupt interface between two stoichiometric slabs in vacuum, at 0 K, with the film strained to the substrate. Indices are on the axes of each space group's standard setting. Each crystal was relaxed beforehand in r²SCAN+rVV10 in VASP. The learned potential PET-MAD ranked its faces and endings, and with D3 chose the arrangement, and but for magnetic metals and some other magnets set the film's thinning and inner displacements and each slab's far face, which DFT holds as they are. r²SCAN+rVV10 in our DFT code (PAW, 480 eV, dipole correction) relaxed up to 6 Å on each side of the interface, and the same atoms of each slab alone, for up to three pairs of endings. The values are those of the pair whose joined cell has the lowest energy in that DFT, once their unlike far faces are allowed for. The joined cells have the same atoms, and what one far face costs more than another is taken from single points of the same method, on slabs as wide as one repeat of the ending, which have those far faces, as the potential relaxed them, under the same top. Band edges are those of the unstrained bulk crystals in HSE06, plus any spin–orbit shift, lined up by the atoms' potentials in each slab's middle, and followed to the interface along any field there. The spin–orbit shifts of GeO₂ and RbErO₂ are from r²SCAN in VASP.", "check_against_measurements": {"summary": "The valence offsets were compared with published measurements on 103 pairs, whatever face was measured, and the conduction offsets on 40, many of them derived from measured gaps. They were 0.91 and 0.93 eV off (root mean square). Half of the valence offsets were within 0.38 eV, but 19 missed by over 1 eV, and the worst by 3.9 eV. Sorted afterwards, those with a face that is said to be made neutral by a partly filled plane, or with a warning of a field, did no better than predicting no change, and those with a gap of over 6 eV were about 1.2 eV off. The work and the dipole are unchecked. About a fifth of the library was added after this comparison: most of its magnets, ordered alloys and semimetals, every crystal of over 24 atoms, and those with Pr, Nd or a noble gas.", "properties": {"valence offset": {"bar": "missed, with a mean error in a change of 0.92 eV, against a bar of 0.35 and 1.76 for predicting no change", "least_change_taken_as_resolved": "0.95 eV"}, "conduction offset": {"bar": "missed, with a mean error in a change of 0.70 eV, against a bar of 0.35 and 1.42 for predicting no change", "least_change_taken_as_resolved": "0.95 eV"}}}, "known_limit": "Where our DFT code holds a lanthanide's 4f shell in the core, it uses pslibrary's PAW files with an added f projector. That projector was set by agreement with VASP, so a repeat in VASP isn't wholly independent. Our DFT code often warns that a k-mesh, which is shifted off Γ, lacks the crystal's symmetry. For 107 bulk crystals with that warning, the HSE06 gaps were within 0.1 eV of VASP's. Its effect on the slabs is untested.", "warnings": ["The 4f electrons of Er are held in the core, as for a trivalent atom, by pslibrary's PAW files with an added f projector that was set by agreement with VASP.", "Nothing tests how far the two crystals would react in time, or whether this interface could be grown. Other faces, endings or oxygen contents can give very different values."], "caution": "Some of these results are doubtful; see the notes after them.", "substrate": {"formula": "GeO2", "space_group": "P3_121", "lattice_lengths_A": [4.927, 4.927, 5.651], "face": "(10-10)", "cells_in_the_ending": 1, "outer_planes_before_relaxing": "O, Ge at 0.4 Å, O at 0.7 Å, O at 1.7 Å", "on_the_relaxed_bare_face": "each element's outermost atom lies at a depth of 0.0 Å for O and 0.9 Å for Ge", "hse06_gap_eV": 5.43, "r2scan_rvv10_gap_without_spin_orbit_coupling_eV": 4.14, "spin_orbit_coupling_included": true, "bare_ionisation_energy_eV": 9.73, "bare_electron_affinity_eV": 4.29}, "film": {"formula": "RbErO2", "space_group": "R-3m", "lattice_lengths_A": [3.425, 3.425, 19.4], "face": "(0001)", "cells_in_the_ending": 2, "outer_planes_before_relaxing": "Rb, O₂ at 2.1 Å", "on_the_relaxed_bare_face": "each element's outermost atom lies at a depth of 0.0 Å for Rb, 1.8 Å for O and 3.0 Å for Er", "note": "The lattice lengths are the unstrained crystal's, and the bare levels the strained film's.", "hse06_gap_eV": 5.09, "r2scan_rvv10_gap_without_spin_orbit_coupling_eV": 4.09, "spin_orbit_coupling_included": true, "bare_ionisation_energy_eV": 1.9, "bare_electron_affinity_eV": -3.19}, "fit": "6 cells of RbErO₂(0001) on 2 of GeO₂(10-10), with [1-100] along [0001], in 55.7 Å² and 162 atoms; the film is strained by −4.1% and −4.7% in the plane and +2.2% along its normal", "values": {"valence_offset_eV": 4.52, "conduction_offset_eV": 4.18, "work_of_separation_J_per_m2": 0.22, "shortest_distance_across_A": 3.06, "interface_dipole_eV": -3.31, "alignment": "staggered (type II), with the lower conduction edge in GeO₂ and the higher valence edge in RbErO₂"}, "standard_errors": {"valence_offset_eV": 0.2, "conduction_offset_eV": 0.2, "interface_dipole_eV": 0.2}, "definitions": {"valence_offset_eV": "The film's valence edge less the substrate's.", "conduction_offset_eV": "The film's conduction edge less the substrate's.", "work_of_separation_J_per_m2": "The energy to part the interface into two relaxed slabs, with the film still strained.", "shortest_distance_across_A": "The shortest distance between an atom of the substrate and one of the film.", "interface_dipole_eV": "How far joining raises the film's levels against the substrate's, from where a common vacuum level puts them.", "standard_errors": "Rough allowances for tied endings, a field in a slab, charge in r²SCAN's bands or a semimetal's gap on the k-mesh. They aren't statistical, and leave out the method's own error."}, "search": ["the learned potential PET-MAD, with D3's dispersion, relaxed 32 placings of 2 pairs of endings, and has a work of separation of 0.61 J/m² for this one", "GeO₂ ends, before relaxing and in one cell of its face, in O, Ge at 0.4 Å, O at 0.7 Å, O at 1.7 Å", "RbErO₂(0001) is made neutral by a partly filled outer plane, and ends, before relaxing and in 2 cells of its face, in Rb, O₂ at 2.1 Å", "the potential has no spin, and was given Y in place of Er"], "other_endings": null, "bonding": "shortest distance across 3.06 Å (Rb–O, the film's atom first); contacts within 1.17 times their covalent radii and 0.7 Å of both atoms' shortest: Rb–O 5.4 per nm² at 3.06–3.19 Å, Rb–Ge 1.8 per nm² at 3.77 Å", "structure": {"cell_A": [[0.0, 5.651, 0.0], [-9.855, 0.0, 0.0], [0.0, 0.0, 56.0]], "symbols": "O O Ge Ge O O O Ge O O O Ge Ge O O O Ge O O O Ge Ge O O O Ge O O O Ge Ge O O O Ge O O O Ge Ge O O O Ge O O O Ge Ge O O O Ge O O O Ge Ge O O O Ge O O O Ge Ge O O O Ge O O O Ge Ge O O O Ge O O O Ge Ge O O O Ge O Rb O O Er Er O O Rb Rb O O Er Er O O Rb Rb O O Er Er O O Rb Rb O O Er Er O O Rb Rb O O Er Er O O Rb Rb O O Er Er O O Rb Rb O O Er Er O O Rb Rb O O Er Er O O Rb Rb O O Er Er O O Rb", "substrate_atoms": 90, "positions_from_the_learned_potential_A": [[-3.64, 1.76, 7.04], [-3.05, 4.44, 7.44], [-1.57, 4.08, 8.18], [-3.81, 0.38, 7.92], [-0.53, 5.41, 8.29], [-1.14, 2.59, 8.87], [-3.1, 0.46, 9.6], [-2.22, 1.86, 10.09], [-3.2, 3.27, 10.46], [-1.17, 1.38, 11.4], [-0.55, 4.26, 11.76], [-3.83, 3.77, 12.01], [-1.36, 0.0, 12.46], [-3.02, 5.16, 12.69], [-3.63, 2.37, 13.04], [-0.74, 0.49, 14.01], [-4.66, 1.88, 14.36], [-0.74, 3.28, 14.71], [-3.63, 1.4, 15.68], [-3.02, 4.26, 16.03], [-1.36, 3.77, 16.27], [-3.83, 0.0, 16.72], [-0.56, 5.16, 16.96], [-1.17, 2.37, 17.31], [-3.2, 0.49, 18.28], [-2.2, 1.88, 18.63], [-3.2, 3.28, 18.98], [-1.17, 1.4, 19.95], [-0.56, 4.26, 20.3], [-3.83, 3.77, 20.54], [-1.36, 0.0, 20.99], [-3.02, 5.16, 21.23], [-3.63, 2.37, 21.58], [-0.77, 0.52, 22.58], [-4.75, 1.95, 22.83], [-0.85, 3.38, 23.03], [-3.99, 1.61, 24.38], [-3.17, 4.49, 24.36], [-1.54, 3.89, 24.51], [-4.04, 4.92, 25.82], [-0.76, 5.14, 25.47], [-1.62, 2.49, 25.61], [-3.48, 0.59, 26.83], [-3.29, 2.07, 25.89], [-3.94, 3.44, 26.81], [-8.57, 1.76, 7.04], [-7.98, 4.44, 7.44], [-6.49, 4.08, 8.18], [-8.73, 0.38, 7.92], [-5.45, 5.41, 8.29], [-6.06, 2.59, 8.87], [-8.03, 0.46, 9.6], [-7.14, 1.86, 10.09], [-8.13, 3.27, 10.46], [-6.1, 1.38, 11.4], [-5.48, 4.26, 11.76], [-8.76, 3.77, 12.01], [-6.29, 0.0, 12.46], [-7.95, 5.16, 12.69], [-8.56, 2.37, 13.04], [-5.66, 0.49, 14.01], [-9.59, 1.88, 14.36], [-5.66, 3.28, 14.71], [-8.56, 1.4, 15.68], [-7.95, 4.26, 16.03], [-6.29, 3.77, 16.27], [-8.75, 0.0, 16.72], [-5.49, 5.16, 16.96], [-6.1, 2.37, 17.31], [-8.13, 0.49, 18.28], [-7.13, 1.88, 18.63], [-8.13, 3.28, 18.98], [-6.1, 1.4, 19.95], [-5.49, 4.26, 20.3], [-8.75, 3.77, 20.54], [-6.29, 0.0, 20.99], [-7.95, 5.16, 21.23], [-8.56, 2.37, 21.58], [-5.71, 0.52, 22.58], [-9.68, 1.95, 22.83], [-5.77, 3.39, 23.0], [-8.94, 1.6, 24.4], [-8.11, 4.48, 24.33], [-6.46, 3.89, 24.47], [-8.94, 4.91, 25.82], [-5.71, 5.15, 25.44], [-6.52, 2.47, 25.55], [-8.34, 0.58, 26.82], [-8.18, 2.06, 25.89], [-8.8, 3.44, 26.82], [-6.53, 4.6, 48.96], [-6.54, 2.88, 47.0], [-4.9, 5.6, 47.08], [-6.54, 0.95, 45.93], [-4.9, 3.76, 45.79], [-6.54, 4.74, 44.6], [-4.9, 1.85, 44.65], [-4.89, 5.65, 42.54], [-6.54, 2.82, 42.54], [-4.89, 3.76, 40.42], [-6.54, 0.94, 40.42], [-4.89, 1.88, 39.23], [-6.54, 4.7, 39.23], [-4.89, 5.64, 38.04], [-6.54, 2.82, 38.04], [-6.54, 0.94, 35.93], [-4.89, 3.76, 35.93], [-6.54, 4.67, 33.92], [-4.9, 1.91, 33.87], [-6.54, 2.8, 32.55], [-4.9, 5.64, 32.69], [-6.54, 0.87, 31.5], [-4.89, 3.81, 31.43], [-6.54, 4.78, 29.46], [-9.82, 4.6, 48.96], [-9.82, 2.88, 47.0], [-8.18, 5.6, 47.08], [-9.82, 0.95, 45.93], [-8.18, 3.76, 45.79], [-9.82, 4.74, 44.6], [-8.18, 1.85, 44.65], [-8.18, 5.65, 42.54], [-9.82, 2.82, 42.54], [-8.18, 3.76, 40.42], [-9.82, 0.94, 40.42], [-8.18, 1.88, 39.23], [-9.82, 4.7, 39.23], [-8.18, 5.64, 38.04], [-9.82, 2.82, 38.04], [-9.82, 0.94, 35.93], [-8.18, 3.76, 35.93], [-9.82, 4.67, 33.93], [-8.18, 1.91, 33.87], [-9.82, 2.8, 32.56], [-8.18, 5.64, 32.7], [-9.83, 0.87, 31.52], [-8.18, 3.81, 31.42], [-9.83, 4.83, 29.5], [-3.25, 4.6, 48.96], [-3.25, 2.88, 47.0], [-1.61, 5.6, 47.08], [-3.25, 0.95, 45.93], [-1.61, 3.76, 45.79], [-3.25, 4.74, 44.6], [-1.61, 1.85, 44.65], [-1.61, 5.65, 42.54], [-3.25, 2.82, 42.54], [-1.61, 3.76, 40.42], [-3.25, 0.94, 40.42], [-1.61, 1.88, 39.23], [-3.25, 4.7, 39.23], [-1.61, 5.64, 38.04], [-3.25, 2.82, 38.04], [-3.25, 0.94, 35.93], [-1.61, 3.76, 35.93], [-3.26, 4.67, 33.93], [-1.61, 1.91, 33.88], [-3.25, 2.8, 32.56], [-1.61, 5.64, 32.71], [-3.25, 0.88, 31.51], [-1.61, 3.81, 31.45], [-3.25, 4.8, 29.51]], "relaxed_positions_A": [[-3.64, 1.76, 7.04], [-3.05, 4.44, 7.44], [-1.57, 4.08, 8.18], [-3.81, 0.38, 7.92], [-0.53, 5.41, 8.29], [-1.14, 2.59, 8.87], [-3.1, 0.46, 9.6], [-2.22, 1.86, 10.09], [-3.2, 3.27, 10.46], [-1.17, 1.38, 11.4], [-0.55, 4.26, 11.76], [-3.83, 3.77, 12.01], [-1.36, 0.0, 12.46], [-3.02, 5.16, 12.69], [-3.63, 2.37, 13.04], [-0.74, 0.49, 14.01], [-4.66, 1.88, 14.36], [-0.74, 3.28, 14.71], [-3.63, 1.4, 15.68], [-3.02, 4.26, 16.03], [-1.36, 3.77, 16.27], [-3.83, 0.0, 16.72], [-0.56, 5.16, 16.96], [-1.17, 2.37, 17.31], [-3.2, 0.49, 18.28], [-2.2, 1.88, 18.63], [-3.2, 3.28, 18.98], [-1.17, 1.4, 19.95], [-0.56, 4.26, 20.3], [-3.83, 3.77, 20.54], [-1.36, 0.0, 20.99], [-3.02, 5.16, 21.23], [-3.63, 2.37, 21.58], [-0.76, 0.52, 22.55], [-4.74, 1.95, 22.86], [-0.86, 3.37, 23.02], [-3.95, 1.59, 24.37], [-3.19, 4.5, 24.33], [-1.55, 3.9, 24.51], [-4.05, 4.92, 25.82], [-0.77, 5.15, 25.45], [-1.61, 2.49, 25.59], [-3.46, 0.57, 26.83], [-3.28, 2.06, 25.92], [-3.95, 3.43, 26.8], [-8.57, 1.76, 7.04], [-7.98, 4.44, 7.44], [-6.49, 4.08, 8.18], [-8.73, 0.38, 7.92], [-5.45, 5.41, 8.29], [-6.06, 2.59, 8.87], [-8.03, 0.46, 9.6], [-7.14, 1.86, 10.09], [-8.13, 3.27, 10.46], [-6.1, 1.38, 11.4], [-5.48, 4.26, 11.76], [-8.76, 3.77, 12.01], [-6.29, 0.0, 12.46], [-7.95, 5.16, 12.69], [-8.56, 2.37, 13.04], [-5.66, 0.49, 14.01], [-9.59, 1.88, 14.36], [-5.66, 3.28, 14.71], [-8.56, 1.4, 15.68], [-7.95, 4.26, 16.03], [-6.29, 3.77, 16.27], [-8.75, 0.0, 16.72], [-5.49, 5.16, 16.96], [-6.1, 2.37, 17.31], [-8.13, 0.49, 18.28], [-7.13, 1.88, 18.63], [-8.13, 3.28, 18.98], [-6.1, 1.4, 19.95], [-5.49, 4.26, 20.3], [-8.75, 3.77, 20.54], [-6.29, 0.0, 20.99], [-7.95, 5.16, 21.23], [-8.56, 2.37, 21.58], [-5.69, 0.52, 22.55], [-9.67, 1.95, 22.87], [-5.79, 3.37, 23.0], [-8.89, 1.58, 24.39], [-8.13, 4.48, 24.33], [-6.49, 3.9, 24.49], [-8.95, 4.9, 25.84], [-5.72, 5.17, 25.42], [-6.52, 2.48, 25.56], [-8.35, 0.56, 26.84], [-8.18, 2.05, 25.92], [-8.83, 3.42, 26.82], [-6.54, 4.59, 48.93], [-6.54, 2.87, 46.96], [-4.9, 5.59, 47.05], [-6.54, 0.94, 45.9], [-4.9, 3.75, 45.76], [-6.54, 4.73, 44.57], [-4.9, 1.84, 44.61], [-4.89, 5.64, 42.5], [-6.54, 2.81, 42.5], [-4.89, 3.76, 40.39], [-6.54, 0.93, 40.39], [-4.89, 1.87, 39.2], [-6.54, 4.69, 39.2], [-4.89, 5.63, 38.01], [-6.54, 2.81, 38.01], [-6.54, 0.93, 35.89], [-4.89, 3.75, 35.89], [-6.54, 4.66, 33.82], [-4.9, 1.9, 33.77], [-6.54, 2.79, 32.51], [-4.9, 5.63, 32.66], [-6.54, 0.86, 31.48], [-4.89, 3.8, 31.4], [-6.54, 4.79, 29.47], [-9.82, 4.59, 48.93], [-9.82, 2.87, 46.96], [-8.18, 5.59, 47.05], [-9.82, 0.94, 45.9], [-8.18, 3.75, 45.76], [-9.83, 4.73, 44.57], [-8.18, 1.84, 44.61], [-8.18, 5.64, 42.5], [-9.82, 2.81, 42.5], [-8.18, 3.76, 40.39], [-9.82, 0.93, 40.39], [-8.18, 1.87, 39.2], [-9.82, 4.69, 39.2], [-8.18, 5.63, 38.01], [-9.82, 2.81, 38.01], [-9.82, 0.93, 35.89], [-8.18, 3.75, 35.89], [-9.82, 4.66, 33.82], [-8.18, 1.9, 33.77], [-9.82, 2.8, 32.52], [-8.18, 5.63, 32.66], [-9.82, 0.87, 31.5], [-8.18, 3.8, 31.39], [-9.83, 4.82, 29.51], [-3.25, 4.59, 48.93], [-3.25, 2.87, 46.96], [-1.61, 5.59, 47.05], [-3.25, 0.94, 45.9], [-1.61, 3.75, 45.76], [-3.26, 4.73, 44.57], [-1.61, 1.84, 44.61], [-1.61, 5.64, 42.5], [-3.25, 2.81, 42.5], [-1.61, 3.76, 40.39], [-3.25, 0.93, 40.39], [-1.61, 1.87, 39.2], [-3.25, 4.69, 39.2], [-1.61, 5.63, 38.01], [-3.25, 2.81, 38.01], [-3.25, 0.93, 35.89], [-1.61, 3.75, 35.89], [-3.26, 4.66, 33.83], [-1.61, 1.9, 33.78], [-3.25, 2.8, 32.53], [-1.61, 5.64, 32.67], [-3.25, 0.87, 31.5], [-1.61, 3.8, 31.41], [-3.24, 4.78, 29.52]], "largest_force_eV_per_A": 0.029}, "notes_on_the_results": {"warnings": ["Alone, the slab of GeO₂ has states deep in its gap, as a face that isn't fully reconstructed does. Its bare levels, the dipole and the work may therefore be far from a real surface's, and so may the line-up where the crystals hardly bond.", "In the slab of RbErO₂, the elements' potentials have shifted from the bulk's by amounts that differ by 0.48 eV, and their mean places its edges.", "Alone, the slab of RbErO₂ has states deep in its gap, as a face that isn't fully reconstructed does. Its bare levels, the dipole and the work may therefore be far from a real surface's, and so may the line-up where the crystals hardly bond.", "In r²SCAN's narrower gaps the two crystals' bands overlap, so charge that passes between them may make the offsets too small.", "The joined cell has rearranged, moving an atom of Ge in GeO₂ by 1.7 Å, and another search could end elsewhere.", "Alone, the slab of GeO₂ has rearranged, moving an atom of Ge by 1.6 Å, much as in the joined cell. Its bare levels are that slab's, and the work is measured against it.", "Alone, the slab of RbErO₂ has rearranged, moving an atom of Rb by 2.1 Å. Its bare levels are that slab's, and the work is measured against it.", "The comparison with measurements ranked the pairs of endings by their works of separation less the learned potential's costs of cutting their faces, and wasn't repeated with this ranking."], "why_null": "Values of other_endings that aren't known to be sound are left out."}, "run_times": ["structure search with the learned potential PET-MAD and D3 (162 atoms): 646 s on 16 vCPUs (AMD EPYC).", "r²SCAN+rVV10 potentials and edges of a bulk crystal in our DFT code, 2 runs (4 to 9 atoms): 4 to 5 s each on 16 vCPUs (AMD EPYC).", "HSE06 band edges of a bulk crystal in our DFT code (9 atoms): 9 s on 16 vCPUs (AMD EPYC).", "HSE06 band edges of a bulk crystal in our DFT code (4 atoms): 30 s on 16 vCPUs (Intel Xeon).", "r²SCAN+rVV10 relaxation of a slab in our DFT code, 4 runs (90 to 162 atoms): 90 to 643 s each on 16 vCPUs (AMD EPYC).", "r²SCAN+rVV10 single point of a slab in our DFT code, 4 runs (90 to 162 atoms): 36 to 243 s each on 16 vCPUs (AMD EPYC).", "r²SCAN+rVV10 relaxation of a slab in our DFT code (72 atoms): 792 s on 16 vCPUs (Intel Xeon).", "r²SCAN+rVV10 single point of a slab in our DFT code (72 atoms): 197 s on 16 vCPUs (Intel Xeon).", "r²SCAN+rVV10 single points of two or three slabs that differ in their far faces, for the ranking, in our DFT code (45 to 54 atoms): 182 s on 16 vCPUs (Intel Xeon).", "HSE06 band edges of GeO₂, at listed points and over the zone, in our DFT code (9 atoms): 12 s on 16 vCPUs (Intel Xeon).", "HSE06 band edges of RbErO₂, at listed points and over the zone, in our DFT code (4 atoms): 10 s on 16 vCPUs (AMD EPYC)."]}